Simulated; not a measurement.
{"material": "P4₂/nmc HfO₂(001) on Fm-3m SrSe(100)", "family": "junctions of semiconductors and insulators", "design": {"substrate": "SrSe", "film": "HfO2 P4_2/nmc", "fit": 1}, "method": "One abrupt interface between two stoichiometric slabs in vacuum, at 0 K, with the film strained to the substrate. Indices are on the axes of each space group's standard setting. Each crystal was relaxed beforehand in r²SCAN+rVV10 in VASP. The learned potential PET-MAD ranked its faces and endings, and with D3 chose the arrangement, and but for magnetic metals and some other magnets set the film's thinning and inner displacements and each slab's far face, which DFT holds as they are. r²SCAN+rVV10 in our DFT code (PAW, 480 eV, dipole correction) relaxed up to 6 Å on each side of the interface, and the same atoms of each slab alone, for up to three pairs of endings. The values are those of the pair with the highest work of separation less the cost of its two cuts, which is the potential's less what the bare slabs gain in DFT. Band edges are those of the unstrained bulk crystals in HSE06, plus any spin–orbit shift from r²SCAN in VASP, lined up by the atoms' potentials in each slab's middle, and followed to the interface along any field there.", "check_against_measurements": {"summary": "The valence offsets were compared with published measurements on 103 pairs, whatever face was measured, and the conduction offsets on 40, many of them derived from measured gaps. They were 0.91 and 0.93 eV off (root mean square). Half of the valence offsets were within 0.38 eV, but 19 missed by over 1 eV, and the worst by 3.9 eV. Sorted afterwards, those with a face that is said to be made neutral by a partly filled plane, or with a warning of a field, did no better than predicting no change, and those with a gap of over 6 eV were about 1.2 eV off. The work and the dipole are unchecked. About a fifth of the library was added after this comparison: most of its magnets, ordered alloys and semimetals, every crystal of over 24 atoms, and those with Pr, Nd or a noble gas.", "properties": {"valence offset": {"bar": "missed, with a mean error in a change of 0.92 eV, against a bar of 0.35 and 1.76 for predicting no change", "least_change_taken_as_resolved": "0.95 eV"}, "conduction offset": {"bar": "missed, with a mean error in a change of 0.70 eV, against a bar of 0.35 and 1.42 for predicting no change", "least_change_taken_as_resolved": "0.95 eV"}}}, "known_limit": "Our DFT code often warns that a k-mesh, which is shifted off Γ, lacks the crystal's symmetry. For 107 bulk crystals with that warning, the HSE06 gaps were within 0.1 eV of VASP's. Its effect on the slabs is untested.", "warnings": ["Nothing tests how far the two crystals would react in time, or whether this interface could be grown. Other faces, endings or oxygen contents can give very different values."], "caution": "Some of these results are doubtful; see the notes after them.", "substrate": {"formula": "SrSe", "space_group": "Fm-3m", "lattice_lengths_A": [6.251, 6.251, 6.251], "face": "(100)", "cells_in_the_ending": 1, "outer_planes_before_relaxing": "SrSe, SrSe at 3.1 Å", "on_the_relaxed_bare_face": "each element's outermost atom lies at a depth of 0.0 Å for Se and 0.1 Å for Sr", "hse06_gap_eV": 2.94, "r2scan_rvv10_gap_without_spin_orbit_coupling_eV": 2.6, "spin_orbit_coupling_included": true, "bare_ionisation_energy_eV": 4.92, "bare_electron_affinity_eV": 1.98}, "film": {"formula": "HfO2", "space_group": "P4_2/nmc", "lattice_lengths_A": [3.564, 3.564, 5.152], "face": "(001)", "cells_in_the_ending": 1, "outer_planes_before_relaxing": "O, Hf at 1.0 Å, O at 2.1 Å, O at 2.6 Å", "on_the_relaxed_bare_face": "each element's outermost atom lies at a depth of 0.0 Å for O and 1.0 Å for Hf", "note": "The lattice lengths are the unstrained crystal's, and the bare levels the strained film's.", "hse06_gap_eV": 6.3, "r2scan_rvv10_gap_without_spin_orbit_coupling_eV": 5.16, "spin_orbit_coupling_included": true, "bare_ionisation_energy_eV": 9.08, "bare_electron_affinity_eV": 2.77}, "fit": "8 cells of HfO₂(001) on 5 of SrSe(100), with [1-10] along [01-3], in 97.7 Å² and 228 atoms; the film is strained by −2.0% and −2.0% in the plane and +1.1% along its normal", "values": {"valence_offset_eV": -3.05, "conduction_offset_eV": 0.31, "work_of_separation_J_per_m2": 0.72, "shortest_distance_across_A": 2.48, "interface_dipole_eV": 1.1, "alignment": "straddling (type I), with the lower conduction edge in SrSe and the higher valence edge in SrSe"}, "standard_errors": {}, "definitions": {"valence_offset_eV": "The film's valence edge less the substrate's.", "conduction_offset_eV": "The film's conduction edge less the substrate's.", "work_of_separation_J_per_m2": "The energy to part the interface into two relaxed slabs, with the film still strained.", "shortest_distance_across_A": "The shortest distance between an atom of the substrate and one of the film.", "interface_dipole_eV": "How far joining raises the film's levels against the substrate's, from where a common vacuum level puts them."}, "search": ["the learned potential PET-MAD, with D3's dispersion, relaxed 32 placings, and has a work of separation of 0.73 J/m² for this one", "SrSe ends, before relaxing and in one cell of its face, in SrSe, SrSe at 3.1 Å", "HfO₂ ends, before relaxing and in one cell of its face, in O, Hf at 1.0 Å, O at 2.1 Å, O at 2.6 Å"], "other_endings": [], "bonding": "shortest distance across 2.48 Å (O–Sr, the film's atom first); contacts within 1.17 times their covalent radii and 0.7 Å of both atoms' shortest: O–Sr 8.2 per nm² at 2.48–3.01 Å, Hf–Se 4.1 per nm² at 2.73–3.32 Å", "structure": {"cell_A": [[4.42, 8.84, 0.0], [-8.84, 4.42, 0.0], [0.0, 0.0, 50.4]], "symbols": "Sr Se Sr Se Sr Se Sr Se Sr Se Sr Se Sr Se Sr Se Sr Se Sr Se Sr Se Sr Se Sr Se Sr Se Sr Se Sr Se Sr Se Sr Se Sr Se Sr Se Sr Se Sr Se Sr Se Sr Se Sr Se Sr Se Sr Se Sr Se Sr Se Sr Se O Hf O O Hf O O Hf O O Hf O O Hf O O Hf O O Hf O O Hf O O Hf O O Hf O O Hf O O Hf O O Hf O O Hf O O Hf O O Hf O O Hf O O Hf O O Hf O O Hf O O Hf O O Hf O O Hf O O Hf O O Hf O O Hf O O Hf O O Hf O O Hf O O Hf O O Hf O O Hf O O Hf O O Hf O O Hf O O Hf O O Hf O O Hf O O Hf O O Hf O O Hf O O Hf O O Hf O O Hf O O Hf O O Hf O O Hf O O Hf O O Hf O O Hf O O Hf O O Hf O O Hf O O Hf O O Hf O O Hf O", "substrate_atoms": 60, "positions_from_the_learned_potential_A": [[-2.21, 6.63, 7.4], [-4.42, 4.42, 7.32], [-4.42, 4.43, 10.44], [-2.21, 6.63, 10.46], [-2.21, 6.63, 13.57], [-4.42, 4.42, 13.57], [-4.42, 4.42, 16.7], [-2.21, 6.63, 16.7], [-2.21, 6.63, 19.85], [-4.42, 4.39, 19.79], [-4.37, 4.49, 22.96], [-2.17, 6.61, 22.89], [-2.21, 11.05, 7.4], [-4.42, 8.84, 7.32], [-4.42, 8.85, 10.44], [-2.21, 11.05, 10.46], [-2.21, 11.05, 13.57], [-4.42, 8.84, 13.57], [-4.42, 8.84, 16.7], [-2.21, 11.05, 16.7], [-2.22, 11.04, 19.9], [-4.41, 8.86, 19.8], [-4.57, 8.69, 22.98], [-2.12, 10.92, 23.2], [-6.63, 6.63, 7.4], [0.0, 0.0, 7.32], [-8.84, 4.43, 10.44], [-6.63, 6.63, 10.46], [-6.63, 6.63, 13.57], [0.0, 0.0, 13.57], [0.0, 0.0, 16.7], [-6.63, 6.63, 16.7], [-6.64, 6.62, 19.77], [-4.41, 13.24, 19.83], [-0.02, 0.15, 23.17], [-6.68, 6.6, 22.68], [2.21, 6.63, 7.4], [0.0, 4.42, 7.32], [0.0, 4.43, 10.44], [2.21, 6.63, 10.46], [2.21, 6.63, 13.57], [0.0, 4.42, 13.57], [0.0, 4.42, 16.7], [2.21, 6.63, 16.7], [2.22, 6.65, 19.84], [-0.01, 4.43, 19.74], [0.0, 4.45, 22.85], [2.21, 6.72, 22.87], [-2.21, 2.21, 7.4], [0.0, 8.84, 7.32], [0.0, 8.85, 10.44], [-2.21, 2.21, 10.46], [-2.21, 2.21, 13.57], [0.0, 8.84, 13.57], [0.0, 8.84, 16.7], [-2.21, 2.21, 16.7], [-2.2, 2.19, 19.88], [-0.01, 8.86, 19.8], [0.06, 8.76, 22.99], [-2.26, 2.25, 22.97], [-2.61, 6.1, 43.08], [-0.95, 6.64, 42.11], [-1.5, 8.3, 41.14], [-2.61, 6.09, 40.44], [-3.18, 7.74, 39.44], [-1.52, 8.29, 38.42], [-2.62, 6.08, 37.84], [-0.97, 6.64, 36.81], [-1.52, 8.3, 35.75], [-2.63, 6.09, 35.26], [-3.18, 7.74, 34.2], [-1.52, 8.3, 33.15], [-2.62, 6.09, 32.66], [-0.97, 6.64, 31.6], [-1.4, 8.34, 30.54], [-2.59, 6.18, 29.97], [-2.95, 7.77, 28.81], [-1.11, 7.95, 27.94], [-2.39, 5.97, 27.18], [-0.79, 6.72, 26.18], [-1.11, 8.51, 25.28], [-0.4, 10.52, 43.08], [-3.16, 2.22, 42.11], [-3.71, 3.88, 41.14], [-0.4, 10.51, 40.44], [-5.39, 3.32, 39.44], [-3.73, 3.87, 38.42], [-0.41, 10.5, 37.84], [-3.18, 2.22, 36.81], [-3.73, 3.88, 35.75], [-0.42, 10.51, 35.26], [-5.39, 3.32, 34.2], [-3.73, 3.88, 33.15], [-0.41, 10.51, 32.66], [-3.18, 2.22, 31.6], [-3.48, 3.94, 30.63], [-0.44, 10.61, 29.94], [-5.49, 3.29, 28.76], [-3.73, 3.93, 28.07], [-0.57, 10.77, 26.77], [-3.09, 1.88, 26.0], [-3.72, 3.78, 25.27], [-1.5, 2.78, 43.08], [0.15, 3.33, 42.11], [-0.39, 4.99, 41.14], [-1.5, 2.78, 40.44], [-2.07, 4.43, 39.44], [-0.41, 4.98, 38.42], [-1.52, 2.77, 37.84], [0.14, 3.33, 36.81], [-0.42, 4.98, 35.75], [-1.52, 2.77, 35.26], [-2.07, 4.43, 34.2], [-0.42, 4.98, 33.15], [-1.52, 2.77, 32.66], [0.14, 3.33, 31.6], [-0.49, 4.98, 30.58], [-1.4, 2.71, 29.96], [-2.03, 4.46, 29.07], [-0.28, 4.74, 28.0], [-1.6, 2.64, 27.11], [0.13, 3.33, 26.42], [-0.26, 4.9, 25.28], [1.81, 3.89, 43.08], [-5.37, 8.85, 42.11], [2.92, 6.09, 41.14], [1.81, 3.88, 40.44], [1.24, 5.53, 39.44], [2.9, 6.08, 38.42], [1.8, 3.87, 37.84], [-5.39, 8.85, 36.81], [2.9, 6.09, 35.75], [1.8, 3.88, 35.26], [1.24, 5.53, 34.2], [2.9, 6.09, 33.15], [1.8, 3.88, 32.66], [-5.39, 8.85, 31.6], [3.08, 6.15, 30.53], [1.84, 4.0, 29.97], [1.41, 5.53, 28.76], [-5.59, 10.15, 27.84], [-6.93, 8.0, 27.34], [-5.15, 8.37, 26.46], [-5.53, 9.71, 25.13], [0.71, 7.2, 43.08], [2.36, 7.75, 42.11], [1.82, 9.41, 41.14], [0.71, 7.2, 40.44], [0.14, 8.85, 39.44], [1.8, 9.4, 38.42], [0.69, 7.19, 37.84], [2.35, 7.75, 36.81], [1.79, 9.4, 35.75], [0.69, 7.19, 35.26], [0.14, 8.85, 34.2], [1.79, 9.4, 33.15], [0.69, 7.19, 32.66], [2.35, 7.75, 31.6], [1.74, 9.39, 30.51], [0.86, 7.11, 29.91], [0.16, 8.84, 29.14], [1.44, 9.62, 27.87], [1.09, 6.75, 26.92], [2.82, 7.17, 25.86], [2.0, 8.94, 25.28], [4.02, 8.31, 43.08], [-7.58, 4.43, 42.11], [0.71, 1.67, 41.14], [4.02, 8.3, 40.44], [-0.97, 1.11, 39.44], [0.69, 1.66, 38.42], [4.01, 8.29, 37.84], [-7.6, 4.43, 36.81], [0.69, 1.67, 35.75], [4.01, 8.3, 35.26], [-0.97, 1.11, 34.2], [0.69, 1.67, 33.15], [4.01, 8.3, 32.66], [-7.6, 4.43, 31.6], [-7.84, 6.19, 30.66], [4.01, 8.47, 30.07], [-1.22, 1.06, 28.84], [0.61, 1.57, 28.1], [3.68, 8.23, 27.53], [-7.87, 4.55, 26.6], [0.49, 1.62, 25.39], [-5.92, 4.99, 43.08], [-4.27, 5.54, 42.11], [-4.81, 7.2, 41.14], [-5.92, 4.99, 40.44], [-6.49, 6.64, 39.44], [-4.83, 7.19, 38.42], [-5.94, 4.98, 37.84], [-4.28, 5.54, 36.81], [-4.84, 7.19, 35.75], [-5.94, 4.98, 35.26], [-6.49, 6.64, 34.2], [-4.84, 7.19, 33.15], [-5.94, 4.98, 32.66], [-4.28, 5.54, 31.6], [-4.96, 7.16, 30.6], [-5.84, 4.86, 29.93], [-6.47, 6.65, 29.1], [-4.66, 6.96, 28.05], [-5.98, 4.85, 27.19], [-4.13, 5.28, 26.45], [-4.64, 6.84, 25.29], [-3.71, 9.41, 43.08], [-2.06, 9.96, 42.11], [-2.6, 11.62, 41.14], [-3.71, 9.41, 40.44], [-4.28, 11.06, 39.44], [-2.62, 11.61, 38.42], [-3.73, 9.4, 37.84], [-2.07, 9.96, 36.81], [-2.63, 11.61, 35.75], [-3.73, 9.4, 35.26], [-4.28, 11.06, 34.2], [-2.63, 11.61, 33.15], [-3.73, 9.4, 32.66], [-2.07, 9.96, 31.6], [-2.71, 11.59, 30.5], [-3.62, 9.35, 29.85], [-4.31, 11.16, 29.08], [-2.77, 11.51, 27.76], [-3.29, 8.96, 26.97], [-2.16, 10.15, 25.84], [-3.98, 11.93, 25.34]], "relaxed_positions_A": [[-2.21, 6.63, 7.4], [-4.42, 4.42, 7.32], [-4.42, 4.43, 10.44], [-2.21, 6.63, 10.46], [-2.21, 6.63, 13.57], [-4.42, 4.42, 13.57], [-4.42, 4.42, 16.7], [-2.21, 6.63, 16.7], [-2.2, 6.64, 19.85], [-4.4, 4.4, 19.83], [-4.36, 4.51, 22.95], [-2.12, 6.62, 23.03], [-2.21, 11.05, 7.4], [-4.42, 8.84, 7.32], [-4.42, 8.85, 10.44], [-2.21, 11.05, 10.46], [-2.21, 11.05, 13.57], [-4.42, 8.84, 13.57], [-4.42, 8.84, 16.7], [-2.21, 11.05, 16.7], [-2.21, 11.06, 19.85], [-4.4, 8.87, 19.84], [-4.55, 8.72, 22.96], [-2.1, 10.95, 23.21], [-6.63, 6.63, 7.4], [0.0, 0.0, 7.32], [-8.84, 4.43, 10.44], [-6.63, 6.63, 10.46], [-6.63, 6.63, 13.57], [0.0, 0.0, 13.57], [0.0, 0.0, 16.7], [-6.63, 6.63, 16.7], [-6.63, 6.63, 19.75], [-4.41, 13.25, 19.87], [0.01, 0.17, 23.13], [-6.66, 6.64, 22.71], [2.21, 6.63, 7.4], [0.0, 4.42, 7.32], [0.0, 4.43, 10.44], [2.21, 6.63, 10.46], [2.21, 6.63, 13.57], [0.0, 4.42, 13.57], [0.0, 4.42, 16.7], [2.21, 6.63, 16.7], [2.23, 6.66, 19.81], [-0.0, 4.45, 19.77], [0.03, 4.46, 22.84], [2.22, 6.76, 22.91], [-2.21, 2.21, 7.4], [0.0, 8.84, 7.32], [0.0, 8.85, 10.44], [-2.21, 2.21, 10.46], [-2.21, 2.21, 13.57], [0.0, 8.84, 13.57], [0.0, 8.84, 16.7], [-2.21, 2.21, 16.7], [-2.19, 2.21, 19.85], [-0.0, 8.86, 19.83], [0.07, 8.81, 22.96], [-2.23, 2.28, 23.03], [-2.62, 6.07, 43.05], [-0.96, 6.62, 42.08], [-1.51, 8.28, 41.11], [-2.62, 6.07, 40.41], [-3.19, 7.72, 39.41], [-1.53, 8.27, 38.39], [-2.64, 6.06, 37.81], [-0.98, 6.62, 36.78], [-1.53, 8.27, 35.72], [-2.64, 6.06, 35.23], [-3.19, 7.72, 34.17], [-1.53, 8.27, 33.12], [-2.64, 6.06, 32.62], [-0.98, 6.62, 31.57], [-1.4, 8.31, 30.52], [-2.61, 6.16, 29.95], [-2.94, 7.75, 28.75], [-1.09, 7.93, 27.9], [-2.38, 5.99, 27.13], [-0.81, 6.74, 26.08], [-1.05, 8.61, 25.29], [-0.41, 10.49, 43.05], [-3.17, 2.2, 42.08], [-3.72, 3.86, 41.11], [-0.41, 10.49, 40.41], [-5.4, 3.3, 39.41], [-3.74, 3.85, 38.39], [-0.43, 10.48, 37.81], [-3.19, 2.2, 36.78], [-3.74, 3.85, 35.72], [-0.43, 10.48, 35.23], [-5.4, 3.3, 34.17], [-3.74, 3.85, 33.12], [-0.43, 10.48, 32.62], [-3.19, 2.2, 31.57], [-3.51, 3.91, 30.61], [-0.47, 10.59, 29.92], [-5.48, 3.27, 28.71], [-3.73, 3.96, 28.06], [-0.6, 10.84, 26.79], [-3.12, 1.87, 25.96], [-3.75, 3.78, 25.27], [-1.52, 2.76, 43.05], [0.14, 3.31, 42.08], [-0.4, 4.96, 41.11], [-1.51, 2.75, 40.41], [-2.09, 4.4, 39.41], [-0.43, 4.95, 38.39], [-1.53, 2.74, 37.81], [0.12, 3.3, 36.78], [-0.43, 4.96, 35.72], [-1.53, 2.75, 35.23], [-2.09, 4.41, 34.17], [-0.43, 4.96, 33.12], [-1.53, 2.75, 32.62], [0.12, 3.3, 31.57], [-0.52, 4.95, 30.57], [-1.43, 2.68, 29.95], [-2.03, 4.44, 29.04], [-0.29, 4.69, 27.99], [-1.64, 2.62, 27.09], [0.1, 3.31, 26.39], [-0.27, 4.88, 25.26], [1.8, 3.86, 43.05], [-5.38, 8.83, 42.08], [2.91, 6.07, 41.11], [1.8, 3.86, 40.41], [1.23, 5.51, 39.41], [2.89, 6.06, 38.39], [1.78, 3.85, 37.81], [-5.4, 8.83, 36.78], [2.89, 6.06, 35.72], [1.78, 3.85, 35.23], [1.23, 5.51, 34.17], [2.89, 6.06, 33.12], [1.78, 3.85, 32.62], [-5.4, 8.83, 31.57], [3.08, 6.14, 30.53], [1.83, 3.99, 29.94], [1.4, 5.5, 28.68], [-5.58, 10.11, 27.83], [-6.95, 8.0, 27.31], [-5.15, 8.35, 26.44], [-5.49, 9.69, 25.1], [0.69, 7.18, 43.05], [2.35, 7.73, 42.08], [1.81, 9.38, 41.11], [0.7, 7.17, 40.41], [0.12, 8.83, 39.41], [1.78, 9.38, 38.39], [0.68, 7.16, 37.81], [2.33, 7.72, 36.78], [1.78, 9.38, 35.72], [0.68, 7.17, 35.23], [0.12, 8.83, 34.17], [1.78, 9.38, 33.12], [0.68, 7.17, 32.62], [2.33, 7.72, 31.57], [1.72, 9.36, 30.5], [0.86, 7.07, 29.87], [0.15, 8.81, 29.12], [1.4, 9.6, 27.84], [1.08, 6.7, 26.84], [2.81, 7.16, 25.78], [2.0, 8.94, 25.27], [4.01, 8.28, 43.05], [-7.59, 4.41, 42.08], [0.7, 1.65, 41.11], [4.01, 8.28, 40.41], [-0.98, 1.09, 39.41], [0.68, 1.64, 38.39], [3.99, 8.27, 37.81], [-7.61, 4.41, 36.78], [0.68, 1.64, 35.72], [3.99, 8.27, 35.23], [-0.98, 1.09, 34.17], [0.68, 1.64, 33.12], [3.99, 8.27, 32.62], [-7.61, 4.41, 31.57], [-7.85, 6.17, 30.64], [3.99, 8.46, 30.05], [-1.25, 1.04, 28.79], [0.58, 1.57, 28.09], [3.65, 8.23, 27.51], [-7.89, 4.54, 26.59], [0.47, 1.6, 25.38], [-5.94, 4.97, 43.05], [-4.28, 5.52, 42.08], [-4.83, 7.17, 41.11], [-5.93, 4.96, 40.41], [-6.51, 6.62, 39.41], [-4.85, 7.16, 38.39], [-5.95, 4.95, 37.81], [-4.3, 5.51, 36.78], [-4.85, 7.17, 35.72], [-5.95, 4.96, 35.23], [-6.51, 6.62, 34.17], [-4.85, 7.17, 33.12], [-5.95, 4.96, 32.62], [-4.3, 5.51, 31.57], [-4.99, 7.12, 30.59], [-5.87, 4.83, 29.91], [-6.49, 6.63, 29.06], [-4.67, 6.96, 28.04], [-6.0, 4.86, 27.18], [-4.14, 5.29, 26.43], [-4.66, 6.83, 25.28], [-3.73, 9.39, 43.05], [-2.07, 9.94, 42.08], [-2.62, 11.59, 41.11], [-3.72, 9.38, 40.41], [-4.3, 11.04, 39.41], [-2.64, 11.59, 38.39], [-3.74, 9.37, 37.81], [-2.09, 9.93, 36.78], [-2.64, 11.59, 35.72], [-3.74, 9.38, 35.23], [-4.3, 11.04, 34.17], [-2.64, 11.59, 33.12], [-3.74, 9.38, 32.62], [-2.09, 9.93, 31.57], [-2.74, 11.55, 30.5], [-3.62, 9.31, 29.83], [-4.32, 11.14, 29.07], [-2.8, 11.52, 27.77], [-3.28, 8.95, 26.94], [-2.18, 10.19, 25.83], [-3.96, 11.9, 25.35]], "largest_force_eV_per_A": 0.04}, "notes_on_the_results": {"warnings": ["In the slab of HfO₂, the elements' potentials have shifted from the bulk's by amounts that differ by 0.32 eV, and their mean places its edges.", "The joined cell has rearranged, moving an atom of O in HfO₂ by 1.4 Å, and another search could end elsewhere."]}, "run_times": ["structure search with the learned potential PET-MAD and D3 (228 atoms): 680 s on 16 vCPUs (AMD EPYC).", "r²SCAN+rVV10 potentials and edges of a bulk crystal in our DFT code, 2 runs (2 to 6 atoms): 4 to 7 s each on 16 vCPUs (AMD EPYC, Intel Xeon).", "HSE06 band edges of a bulk crystal in our DFT code, 2 runs (2 to 6 atoms): 6 to 7 s each on 16 vCPUs (AMD EPYC).", "r²SCAN+rVV10 relaxation of a slab in our DFT code, 3 runs (60 to 228 atoms): 25 to 1,321 s each on 16 vCPUs (AMD EPYC, Intel Xeon).", "r²SCAN+rVV10 single point of a slab in our DFT code, 3 runs (60 to 228 atoms): 14 to 384 s each on 16 vCPUs (AMD EPYC, Intel Xeon)."]}